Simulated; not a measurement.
{"formula": "Pt5CuZn6", "space_group": "P2/m", "property": "plasma frequency and Fermi velocity", "method": {"name": "r²SCAN", "program": "The DFT code and BoltzTraP2 26.3.1", "known_error": "In our tests on 28 metals, its plasma frequencies missed the measured ones by 13% in the median and were mostly too high, most of all in the magnets Fe and FeSn, at 1.7 and 2.6 times the measured."}, "notes": ["BoltzTraP2 interpolated the bands from 923 irreducible k-points. The sums over the Fermi surface are at 300 K, without spin–orbit coupling. The plasma frequency is Drude's, unscreened. All electrons are taken to have one mean free path λ, which isn't calculated. Correlations that make electrons heavier are left out."], "caution": "The crystal's structure or ground state is in some doubt; see the notes after the results.", "structure": {"cell": {"a": 4.504, "b": 5.634, "c": 6.639, "beta": 96.34}, "sites": [["Pt", "1a", 0, 0, 0], ["Pt", "2m", 0.331, 0, 0.6691], ["Pt", "2n", 0.3255, 0.5, 0.6766], ["Cu", "1b", 0, 0.5, 0], ["Zn", "2j", 0.5, 0.2505, 0], ["Zn", "4o", 0.1725, 0.251, 0.3348]], "relaxed_in": "r²SCAN", "starting_structure": "a guess, made by putting other elements into another crystal's structure, and relaxing or resizing it with learned potentials"}, "values": {"plasma_frequency_eV": 6.57, "rms_fermi_velocity_1e5_m_per_s": 10.8, "resistivity_times_mean_free_path_1e-16_ohm_m2": 12.8, "lowest_plasma_frequency_eV": 5.72, "highest_plasma_frequency_eV": 7.93, "resistivity_times_mean_free_path_along_best_axis_1e-16_ohm_m2": 9.0, "resistivity_times_mean_free_path_along_worst_axis_1e-16_ohm_m2": 16.5}, "ground_state": {"method": "r²SCAN", "program": "dft", "energy_above_hull_meV_per_atom": 0, "magnetic_order": "none"}, "notes_on_the_results": {"notes": ["The plasma frequency is 7.93 eV at 24° from the normal to the bc plane, 5.83 at 8° from [10−1] and 5.72 along b, with a root mean square of 6.57. On their own k-mesh, these sums have 0.20 states per eV and atom at the Fermi level.", "The resistivity times λ is 9.00 × 10⁻¹⁶ Ω m² at 26° from the normal to the bc plane, 16.2 at 6° from [10−1] and 16.5 along b, with a harmonic mean of 12.8.", "The remaining notes are on the crystal's structure and ground state.", "Learned potentials relaxed some other structures of this formula and put them higher, and DFT didn't calculate them, so one may still be lower."]}, "run_times": {"this_property": ["r²SCAN single point with band energies, 5 runs (12 atoms, 280 k-points): from 13 s (bands at 128 k-points) to 31 s (bands at 923 k-points) on 16 vCPUs (AMD EPYC), summing to 1.9 min.", "BoltzTraP2, band interpolation and Boltzmann transport, 3 runs (12 atoms, 6 bands): from 12 s (128 irreducible k-points) to 15 s (923 irreducible k-points) on 4 vCPUs (AMD EPYC), summing to 39 s.", "Together these used 32 vCPU-minutes."]}}